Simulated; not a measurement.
{"property": "segregation of a dopant, solute or vacancy to a planar fault", "host": "Ru", "host_structure": "hcp", "fault": "I1 stacking fault on (0 0 0 1)", "guest": "interstitial F", "series": ["Interstitials at the I1 stacking fault on (0 0 0 1) in hcp Ru"], "definition": "A segregation energy is that of the cell with the guest at a site, less that with it at the reference, 10.0 Å from the fault's middle. A negative one means that the fault binds the guest.", "method": "r²SCAN, with plane waves and PAW, in a fixed periodic cell of 132 sites, in which the faults lie 23 Å apart and the guest 9.4 Å from its images. The learned potential PET-MAD, which knows no charge, relaxed 12 starts, in the empty spheres near the fault and far from it. r²SCAN relaxed every atom from 6 starts, among them the potential's lowest forms, keeping each start's symmetry. The plane waves faded out smoothly about a cutoff of 570 eV, with Gaussian smearing of 0.2 eV, and energies are taken to zero width. It was relaxed on 4×4×1 k-points, and its energy is on 7×7×2. The DFT code's search for lower electronic states ran on each final structure, on the coarser mesh, and included magnetic ones. PBEsol and RPBE repeated the main sites as single points on r²SCAN's structures, at 510 and 510 eV. The structures were scaled by 0.996 for PBEsol and 1.011 for RPBE, which brings the pure host to that functional's own volume. There is no spin–orbit coupling, and no vibration or temperature. Neighbours are listed out to 3.22 Å, or to 1.22 times the nearest one's distance if that is more.", "known_errors": "These segregation energies haven't been checked against measurements. Wider or longer cells, or denser k-meshes, moved the energies of ten substitutional solutes in nonmagnetic elemental metals by 0.005 eV (5%) on average, and at most by 0.02. Larger cells weren't tried in compounds. A search with three times the starts and no symmetry changed one of 13 cases drawn at random, none of them an interstitial, by over 0.01 eV. That was Ni in TiN, by 0.06, which can leave its site in several directions. A metal's expansion is an estimate, corrected by the finer mesh's stress and a guessed stiffness, and can differ by 0.05 Å from its relaxed structure's.", "segregation_energy_on_the_lowest_site_found_in_the_fault's_own_layers_eV": {"r2SCAN": -1.392, "PBEsol": -1.328, "RPBE": -1.282}, "agreement": "The methods agree on the sign. They span 0.11, or 8% of their mean size.", "sites": [{"height_ang": -0.52, "segregation_energy_eV": {"r2SCAN": -1.392, "PBEsol": -1.328, "RPBE": -1.282}, "r2SCAN": {"neighbours_ang": "1 Ru at 1.981, 3 Ru at 1.995, 1 Ru at 3.116, 2 Ru at 3.127, 1 Ru at 3.133, 2 Ru at 3.143, 2 Ru at 3.163, 4 Ru at 3.171", "bader_charge_e": -0.7, "segregation_on_the_coarser_mesh_eV": -1.414}}, {"height_ang": 0.78, "segregation_energy_eV": {"r2SCAN": -0.209}, "r2SCAN": {"neighbours_ang": "3 Ru at 2.044, 1 Ru at 2.256, 2 Ru at 2.272, 1 Ru at 2.965, 1 Ru at 3.206, 2 Ru at 3.217", "bader_charge_e": -0.74, "segregation_on_the_coarser_mesh_eV": -0.266}}, {"height_ang": -1.46, "segregation_energy_eV": {"r2SCAN": -0.446}, "r2SCAN": {"neighbours_ang": "1 Ru at 1.930, 3 Ru at 1.989, 1 Ru at 2.839, 4 Ru at 3.099, 2 Ru at 3.103, 1 Ru at 3.173, 2 Ru at 3.185", "bader_charge_e": -0.69, "segregation_on_the_coarser_mesh_eV": -0.479}}, {"height_ang": -4.94, "segregation_energy_eV": {"r2SCAN": 0.073}, "r2SCAN": {"neighbours_ang": "1 Ru at 1.928, 3 Ru at 1.980, 1 Ru at 2.804, 6 Ru at 3.089, 3 Ru at 3.165", "bader_charge_e": -0.69, "segregation_on_the_coarser_mesh_eV": 0.032}}, {"height_ang": -9.18, "segregation_energy_eV": {"r2SCAN": 0.271}, "r2SCAN": {"neighbours_ang": "3 Ru at 1.994, 3 Ru at 2.321, 1 Ru at 3.165, 2 Ru at 3.177, 3 Ru at 3.204", "bader_charge_e": -0.73, "segregation_on_the_coarser_mesh_eV": 0.232}}, {"height_ang": 10.03, "role": "the reference", "stands_at_eV": 0.0, "r2SCAN": {"neighbours_ang": "1 Ru at 1.932, 3 Ru at 1.980, 1 Ru at 2.808, 2 Ru at 3.085, 4 Ru at 3.096, 1 Ru at 3.160, 2 Ru at 3.165", "bader_charge_e": -0.69}}], "relaxation_volume_at_the_reference_from_the_cell's_pressure_r2SCAN_ang3": 13.5, "clean_fault_r2SCAN": {"energy_mJ_per_m2": 353, "expansion_along_the_normal_ang": 0.04, "volume_for_each_site_ang3": 13.52}, "perfect_crystal_r2SCAN": {"space_group": "P6_3/mmc (194)", "unstrained_cell_to_which_the_indices_refer": {"a_ang": 2.704, "b_ang": 2.704, "c_ang": 4.263, "alpha": 90.0, "beta": 90.0, "gamma": 120.0}, "bulk_modulus_at_fixed_shape_and_sites_GPa": 338}, "structures_r2SCAN": {"about": "The atoms are those nearest the guest, in Å from it, with z along the fault's normal.", "cell_ang": [[8.113, -4.684, 0.0], [0.0, 9.368, 0.0], [-1.352, 0.781, 23.483]], "at_a_height_of_-0.52_ang": ["F 0.000 0.000 0.000", "Ru -0.004 0.002 -1.981", "Ru -0.013 -1.887 0.647", "Ru 1.627 0.955 0.647", "Ru -1.636 0.944 0.645", "Ru 1.348 -0.778 2.699", "Ru -1.371 -0.780 2.701", "Ru -0.010 1.577 2.701", "Ru 2.676 -1.545 0.516", "Ru -0.004 3.101 0.512", "Ru -2.688 -1.547 0.512", "Ru 2.694 0.018 -1.658", "Ru 1.331 -2.342 -1.658", "Ru 1.362 2.333 -1.660", "Ru -1.340 -2.347 -1.660", "Ru -2.703 0.019 -1.660", "Ru -1.368 2.331 -1.660", "Ru -0.003 -1.615 -3.835", "Ru 1.397 0.810 -3.835", "Ru -1.401 0.809 -3.837", "Ru 2.733 1.594 2.750", "Ru -0.014 -3.164 2.750", "Ru -2.759 1.593 2.743", "Ru 1.332 -3.955 0.521", "Ru -2.770 3.138 0.525"], "at_the_reference": ["F 0.000 0.000 0.000", "Ru -0.008 0.005 -1.932", "Ru 1.568 0.909 0.798", "Ru -0.003 -1.813 0.798", "Ru -1.571 0.907 0.798", "Ru 0.002 -0.001 2.808", "Ru 2.693 0.020 -1.503", "Ru 1.329 -2.343 -1.503", "Ru 1.358 2.338 -1.505", "Ru -1.346 -2.345 -1.505", "Ru -2.709 0.021 -1.504", "Ru -1.372 2.336 -1.504", "Ru 2.677 -1.545 0.657", "Ru -0.002 3.096 0.656", "Ru -2.682 -1.546 0.656", "Ru -2.737 -0.013 2.838", "Ru -1.357 2.377 2.838", "Ru 2.742 -0.012 2.837", "Ru 1.382 -2.369 2.837", "Ru 1.362 2.379 2.838", "Ru -1.379 -2.369 2.838", "Ru 1.415 0.826 -3.725", "Ru -0.008 -1.638 -3.725", "Ru -1.429 0.825 -3.727", "Ru 1.355 -3.921 0.659", "Ru -4.077 0.787 0.659", "Ru -2.720 3.137 0.659", "Ru 2.703 -1.561 -3.637", "Ru -0.006 3.133 -3.637", "Ru -2.716 -1.561 -3.637"]}, "run_times": ["r²SCAN relaxation of the perfect crystal, in the DFT code (2 atoms): 19 s on 8 vCPUs (AMD EPYC).", "r²SCAN relaxation of a fault, with single points of it and of the perfect crystal, in the DFT code (11 atoms): 214 s on 16 vCPUs (AMD EPYC).", "a search of a guest's sites and forms on the learned potential PET-MAD (132 atoms): 50 s on 16 vCPUs (AMD EPYC).", "r²SCAN runs of the wide cell without a guest, in the DFT code, 2 runs (132 atoms): 228 to 324 s each on 16 vCPUs (AMD EPYC, Intel Xeon).", "r²SCAN relaxation and single point of a guest at one site, in the DFT code, 6 runs (133 atoms): 2,971 to 4,641 s each on 16 vCPUs (AMD EPYC).", "PBEsol search for the perfect crystal's volume, in the DFT code (2 atoms): 7 s on 8 vCPUs (AMD EPYC).", "PBEsol single points on r²SCAN's structures, in the DFT code, 2 runs (133 atoms): 1,362 to 1,721 s each on 16 vCPUs (AMD EPYC).", "RPBE search for the perfect crystal's volume, in the DFT code (2 atoms): 9 s on 8 vCPUs (AMD EPYC).", "RPBE single points on r²SCAN's structures, in the DFT code, 2 runs (133 atoms): 948 to 1,962 s each on 16 vCPUs (AMD EPYC)."]}